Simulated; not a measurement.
{"material": "P-6m2 WN(10-10) on P2₁/c Ba₃P₁₄(011)", "family": "metals on semiconductors and insulators", "design": {"substrate": "Ba3P14", "film": "WN", "fit": 1}, "method": "One abrupt interface between two stoichiometric slabs in vacuum, at 0 K, with the film strained to the substrate. Indices are on the axes of each space group's standard setting. Each crystal was relaxed beforehand in r²SCAN+rVV10 in VASP. The learned potential PET-MAD ranked its faces and endings, and with D3 chose the arrangement, and but for magnetic metals and some other magnets set the film's thinning and inner displacements and each slab's far face, which DFT holds as they are. r²SCAN+rVV10 in our DFT code (PAW, 480 eV, dipole correction) relaxed up to 6 Å on each side of the interface, and the same atoms of each slab alone, for up to three pairs of endings. The values are those of the pair with the highest work of separation less the cost of its two cuts, which is the potential's less what the bare slabs gain in DFT. Band edges are those of the unstrained bulk crystals in HSE06, plus any spin–orbit shift from r²SCAN in VASP, lined up by the atoms' potentials in each slab's middle, and followed to the interface along any field there.", "check_against_measurements": {"summary": "The barriers were compared with published measurements on 249 pairs, whatever face was measured and with a pair's two barriers related by its measured gap, and were 0.45 eV off for electrons and 0.53 for holes (root mean square), with the largest misses on wide gaps. Their differences between two substrates under one metal beat predicting none, though for electrons only narrowly without the gaps of over 5 eV, but those between two metals on one substrate didn't: they were 0.44 eV off against 0.38, though 70% of those measured at 0.2 eV or more had the right sign. The works were compared with those of 62 pairs, mostly from liquid drops on ceramics or glass and then raised by 28% (the median by which the solid metals' calculated surface energies exceed their liquids' measured surface tensions), and were 0.76 J/m² too high on average, most of all on nitrides, SiC and diamond, and their differences were worse than predicting none (1.04 against 0.54 J/m²). The dipole is unchecked. Where two metals' barriers were calculated to differ by 0.65 eV or more, the measured difference was typically a third of that, so a ranking of metals is the calculation's, and may not hold in real contacts. The 25 electron barriers that were calculated at 0.6 eV or less, with 1.5 eV or more for holes, were 0.5 eV too low on average. About a fifth of the library was added after this comparison: most of its magnets, ordered alloys and semimetals, every crystal of over 24 atoms, and those with Pr, Nd or a noble gas. Eleven electron barriers with those metals, seven of them Cr's, were then 0.77 eV off, or 0.43 without Cr on BN, which was 2.2 eV too low. Three more were stopped unfinished.", "properties": {"electron barrier": {"bar": "missed, with an error in a change of substrate of 0.63 eV, against a bar of 0.40 and 1.31 for predicting no change", "least_change_taken_as_resolved": "0.65 eV"}, "hole barrier": {"bar": "missed, with an error in a change of substrate of 0.80 eV, against a bar of 0.40 and 1.71 for predicting no change", "least_change_taken_as_resolved": "0.8 eV"}}, "failed": {"a barrier's change between two metals on one substrate": "an error of 0.44 eV, against a bar of 0.40 and 0.38 for predicting no change", "work of separation": "an error in a change of 1.04 J/m², against a bar of 0.45 and 0.54 for predicting no change"}}, "known_limit": "Against measurements of liquid metals on crystals with a gap, this method's works of separation did worse than predicting no change. They are those of ideal, clean faces, and can be many times the measured ones, above all on diamond, SiC and nitrides.", "warnings": ["Only those faces of Ba₃P₁₄ that have small cells were tried, so it may have one of lower energy.", "Nothing tests how far the two crystals would react in time, or whether this interface could be grown. Other faces, endings or oxygen contents can give very different values."], "caution": "Some of these results are doubtful; see the notes after them.", "substrate": {"formula": "Ba3P14", "space_group": "P2_1/c", "lattice_lengths_A": [6.536, 12.994, 11.892], "face": "(011)", "cells_in_the_ending": 1, "outer_planes_before_relaxing": "P, BaP at 1.2 Å, P at 1.5 Å, P at 2.0 Å (the cut goes through a plane of P₂, and leaves it partly filled, with P)", "on_the_relaxed_bare_face": "each element's outermost atom lies at a depth of 0.0 Å for P and 1.5 Å for Ba", "hse06_gap_eV": 2.43, "r2scan_rvv10_gap_without_spin_orbit_coupling_eV": 1.98, "spin_orbit_coupling_included": true, "bare_ionisation_energy_eV": 5.39, "bare_electron_affinity_eV": 2.96}, "film": {"formula": "WN", "space_group": "P-6m2", "lattice_lengths_A": [2.845, 2.845, 2.888], "face": "(10-10)", "cells_in_the_ending": 1, "outer_planes_before_relaxing": "N, W at 0.8 Å, N at 2.5 Å", "on_the_relaxed_bare_face": "each element's outermost atom lies at a depth of 0.0 Å for N and 0.7 Å for W", "note": "The lattice lengths are the unstrained crystal's, and the bare levels the strained film's.", "bare_work_function_eV": 5.17}, "fit": "13 cells of WN(10-10) on 1 of Ba₃P₁₄(011), with [2-423] along [100], in 107.1 Å² and 232 atoms; the film is strained by +4.0% and −3.6% in the plane and +0.2% along its normal", "values": {"electron_barrier_eV": 1.31, "hole_barrier_eV": 1.12, "work_of_separation_J_per_m2": 0.45, "shortest_distance_across_A": 2.51, "interface_dipole_eV": 0.9}, "standard_errors": {}, "definitions": {"electron_barrier_eV": "The substrate's conduction edge less the Fermi level.", "hole_barrier_eV": "The Fermi level less the substrate's valence edge.", "work_of_separation_J_per_m2": "The energy to part the interface into two relaxed slabs, with the film still strained.", "shortest_distance_across_A": "The shortest distance between an atom of the substrate and one of the film.", "interface_dipole_eV": "How far joining raises the film's levels against the substrate's, from where a common vacuum level puts them."}, "search": ["the learned potential PET-MAD, with D3's dispersion, relaxed 32 placings, and has a work of separation of 0.35 J/m² for this one", "Ba₃P₁₄ ends, before relaxing and in one cell of its face, in P, BaP at 1.2 Å, P at 1.5 Å, P at 2.0 Å (the cut goes through a plane of P₂, and leaves it partly filled, with P)", "WN ends, before relaxing and in one cell of its face, in N, W at 0.8 Å, N at 2.5 Å"], "other_endings": [], "bonding": "shortest distance across 2.51 Å (W–P, the film's atom first); contacts within 1.17 times their covalent radii and 0.7 Å of both atoms' shortest: W–P 0.9 per nm² at 2.51 Å, N–Ba 1.9 per nm² at 2.89–3.30 Å", "structure": {"cell_A": [[6.536, 0.0, 0.0], [-0.079, 16.387, 0.0], [0.0, 0.0, 51.2]], "symbols": "P P Ba P P P P P P P Ba P P P P P Ba Ba P P P P P Ba P P P P P P P P Ba P P Ba P P P P P P P Ba P P P P P P Ba Ba P P P P P Ba P P P P P P P P Ba P P Ba P P P P P P P P Ba P P P P P Ba Ba P P P P P Ba P P P P P P P Ba P P W N W N W N W N W N W N W N W N W N W N W N W N W N W N W N W N W N W N W N W N W N W N W N W N W N W N W N W N W N W N W N W N W N W N W N W N W N W N W N W N W N W N W N W N W N W N W N W N W N W N W N W N W N W N W N W N W N W N W N W N W N W N W N W N W N", "substrate_atoms": 102, "positions_from_the_learned_potential_A": [[4.07, 11.39, 6.69], [2.62, 12.72, 7.5], [1.8, 9.46, 8.16], [5.43, 11.33, 8.4], [5.77, 13.47, 8.78], [3.74, 14.06, 8.89], [0.5, 6.12, 9.23], [2.55, 6.59, 9.73], [4.07, 10.75, 10.04], [2.62, 12.31, 9.78], [1.18, 15.76, 10.17], [5.82, 7.81, 10.13], [5.3, 1.7, 10.6], [0.72, 9.05, 11.16], [6.01, 5.81, 11.19], [2.2, 7.53, 11.69], [3.24, 4.07, 11.71], [6.4, 12.14, 11.76], [4.1, 0.33, 11.83], [0.24, 2.2, 12.09], [5.55, 15.29, 12.47], [0.91, 6.11, 12.76], [0.51, 0.3, 13.34], [5.05, 8.33, 13.5], [3.47, 12.19, 13.5], [2.03, 13.77, 13.55], [3.75, 1.39, 13.72], [5.77, 1.99, 14.13], [2.46, 10.35, 14.26], [3.96, 5.45, 14.61], [0.44, 10.9, 14.73], [0.8, 13.01, 15.21], [4.48, 15.01, 15.46], [2.56, 6.71, 15.67], [3.74, 11.55, 15.68], [1.82, 3.24, 15.89], [5.5, 5.24, 16.14], [5.86, 7.36, 16.62], [2.34, 12.8, 16.74], [3.84, 7.9, 17.09], [0.53, 16.27, 17.22], [2.63, 0.47, 17.63], [4.27, 4.48, 17.8], [1.25, 9.93, 17.85], [2.83, 6.07, 17.85], [5.87, 1.56, 18.01], [5.33, 12.09, 18.56], [0.73, 2.91, 18.95], [6.06, 16.01, 19.19], [2.27, 1.48, 19.55], [3.15, 14.28, 19.63], [6.46, 6.08, 19.63], [4.11, 10.69, 19.72], [0.24, 12.55, 20.08], [5.65, 9.26, 20.32], [1.05, 0.08, 20.71], [0.51, 10.61, 21.26], [5.13, 2.24, 21.42], [3.55, 6.1, 21.42], [2.1, 7.69, 21.47], [3.75, 11.7, 21.64], [5.77, 12.29, 22.05], [2.54, 4.27, 22.18], [3.96, 15.75, 22.53], [0.52, 4.81, 22.65], [0.88, 6.93, 23.13], [4.56, 8.93, 23.38], [2.64, 0.62, 23.59], [3.82, 5.46, 23.6], [1.82, 13.54, 23.81], [5.5, 15.54, 24.06], [5.94, 1.27, 24.54], [2.42, 6.72, 24.66], [3.92, 1.82, 25.01], [0.61, 10.18, 25.14], [2.63, 10.78, 25.55], [4.27, 14.78, 25.71], [2.83, 16.37, 25.77], [1.33, 3.84, 25.77], [5.88, 11.89, 25.9], [5.46, 6.06, 26.47], [0.76, 13.28, 26.79], [6.14, 9.99, 27.17], [2.28, 11.85, 27.43], [3.15, 8.12, 27.55], [6.51, 0.06, 27.51], [4.19, 4.66, 27.61], [0.38, 6.42, 28.01], [5.69, 3.18, 28.18], [1.07, 10.48, 28.66], [0.6, 4.46, 29.14], [5.11, 12.77, 29.07], [3.59, 16.21, 29.29], [2.27, 1.48, 29.18], [3.86, 5.69, 29.53], [5.91, 6.19, 29.99], [2.5, 14.45, 30.19], [0.48, 15.05, 30.49], [0.88, 0.8, 30.78], [4.74, 3.09, 31.34], [3.8, 15.74, 31.45], [2.56, 0.93, 32.14], [3.7, 3.08, 44.51], [3.19, 4.97, 43.78], [2.43, 3.7, 42.15], [1.93, 5.6, 41.28], [3.7, 3.08, 39.67], [3.19, 4.97, 38.83], [2.44, 3.7, 37.2], [1.95, 5.61, 36.4], [3.7, 3.09, 34.8], [3.21, 4.97, 34.04], [5.2, 5.6, 44.51], [4.68, 7.49, 43.78], [3.93, 6.23, 42.15], [3.43, 8.12, 41.28], [5.2, 5.6, 39.67], [4.69, 7.49, 38.83], [3.94, 6.23, 37.19], [3.43, 8.13, 36.4], [5.21, 5.62, 34.77], [4.7, 7.49, 34.06], [6.22, 1.82, 44.51], [5.71, 3.71, 43.78], [4.95, 2.44, 42.15], [4.45, 4.34, 41.28], [6.22, 1.82, 39.67], [5.71, 3.71, 38.83], [4.96, 2.45, 37.21], [4.46, 4.35, 36.41], [6.25, 1.82, 34.78], [5.7, 3.71, 34.04], [1.18, 4.34, 44.51], [0.67, 6.23, 43.78], [6.45, 4.96, 42.15], [5.95, 6.86, 41.28], [1.18, 4.34, 39.67], [0.67, 6.23, 38.83], [6.46, 4.98, 37.19], [5.96, 6.87, 36.4], [1.2, 4.37, 34.78], [0.68, 6.24, 34.06], [2.68, 6.86, 44.51], [2.16, 8.75, 43.78], [1.41, 7.49, 42.15], [0.91, 9.39, 41.28], [2.68, 6.86, 39.67], [2.17, 8.75, 38.83], [1.42, 7.5, 37.19], [0.91, 9.39, 36.4], [2.69, 6.88, 34.76], [2.17, 8.75, 34.06], [4.17, 9.38, 44.51], [3.66, 11.27, 43.78], [2.9, 10.01, 42.15], [2.41, 11.91, 41.28], [4.18, 9.38, 39.67], [3.66, 11.27, 38.83], [2.92, 10.02, 37.19], [2.41, 11.91, 36.41], [4.19, 9.39, 34.76], [3.67, 11.26, 34.06], [5.67, 11.9, 44.51], [5.16, 13.79, 43.78], [4.4, 12.53, 42.15], [3.9, 14.43, 41.28], [5.67, 11.9, 39.67], [5.16, 13.8, 38.83], [4.41, 12.54, 37.19], [3.92, 14.44, 36.4], [5.69, 11.9, 34.76], [5.16, 13.79, 34.06], [0.16, 8.12, 44.51], [6.18, 10.01, 43.78], [5.42, 8.75, 42.15], [4.93, 10.65, 41.28], [0.16, 8.12, 39.67], [6.18, 10.01, 38.83], [5.44, 8.76, 37.19], [4.93, 10.65, 36.4], [0.17, 8.13, 34.76], [6.19, 10.01, 34.06], [1.65, 10.64, 44.51], [1.14, 12.53, 43.78], [0.38, 11.27, 42.15], [6.42, 13.17, 41.28], [1.66, 10.64, 39.67], [1.14, 12.53, 38.83], [0.4, 11.28, 37.19], [6.43, 13.17, 36.41], [1.67, 10.64, 34.76], [1.14, 12.52, 34.07], [3.15, 13.16, 44.51], [2.64, 15.05, 43.78], [1.88, 13.79, 42.15], [1.38, 15.69, 41.28], [3.15, 13.17, 39.67], [2.64, 15.06, 38.83], [1.89, 13.8, 37.19], [1.38, 15.69, 36.4], [3.18, 13.15, 34.77], [2.63, 14.98, 34.07], [4.64, 15.68, 44.51], [4.21, 1.19, 43.78], [3.38, 16.31, 42.15], [2.96, 1.82, 41.28], [4.65, 15.69, 39.67], [4.22, 1.19, 38.83], [3.39, 16.32, 37.17], [2.92, 1.8, 36.38], [4.68, 15.68, 34.75], [4.3, 1.24, 34.07], [0.63, 14.42, 44.51], [0.12, 16.31, 43.78], [5.9, 15.05, 42.15], [5.48, 0.56, 41.28], [0.63, 14.43, 39.67], [0.12, 16.32, 38.83], [5.91, 15.06, 37.19], [5.48, 0.57, 36.41], [0.65, 14.41, 34.76], [0.1, 16.3, 34.05], [2.2, 0.56, 44.51], [1.69, 2.45, 43.78], [0.93, 1.18, 42.15], [0.44, 3.08, 41.28], [2.21, 0.56, 39.67], [1.7, 2.45, 38.83], [0.94, 1.19, 37.2], [0.43, 3.08, 36.41], [2.21, 0.55, 34.63], [1.68, 2.51, 34.07]], "relaxed_positions_A": [[4.07, 11.39, 6.69], [2.62, 12.72, 7.5], [1.8, 9.46, 8.16], [5.43, 11.33, 8.4], [5.77, 13.47, 8.78], [3.74, 14.06, 8.89], [0.5, 6.12, 9.23], [2.55, 6.59, 9.73], [4.07, 10.75, 10.04], [2.62, 12.31, 9.78], [1.18, 15.76, 10.17], [5.82, 7.81, 10.13], [5.3, 1.7, 10.6], [0.72, 9.05, 11.16], [6.01, 5.81, 11.19], [2.2, 7.53, 11.69], [3.24, 4.07, 11.71], [6.4, 12.14, 11.76], [4.1, 0.33, 11.83], [0.24, 2.2, 12.09], [5.55, 15.29, 12.47], [0.91, 6.11, 12.76], [0.51, 0.3, 13.34], [5.05, 8.33, 13.5], [3.47, 12.19, 13.5], [2.03, 13.77, 13.55], [3.75, 1.39, 13.72], [5.77, 1.99, 14.13], [2.46, 10.35, 14.26], [3.96, 5.45, 14.61], [0.44, 10.9, 14.73], [0.8, 13.01, 15.21], [4.48, 15.01, 15.46], [2.56, 6.71, 15.67], [3.74, 11.55, 15.68], [1.82, 3.24, 15.89], [5.5, 5.24, 16.14], [5.86, 7.36, 16.62], [2.34, 12.8, 16.74], [3.84, 7.9, 17.09], [0.53, 16.27, 17.22], [2.63, 0.47, 17.63], [4.27, 4.48, 17.8], [1.25, 9.93, 17.85], [2.83, 6.07, 17.85], [5.87, 1.56, 18.01], [5.33, 12.09, 18.56], [0.73, 2.91, 18.95], [6.06, 16.01, 19.19], [2.27, 1.48, 19.55], [3.15, 14.28, 19.63], [6.46, 6.08, 19.63], [4.11, 10.69, 19.72], [0.24, 12.55, 20.08], [5.65, 9.26, 20.32], [1.05, 0.08, 20.71], [0.51, 10.61, 21.26], [5.13, 2.24, 21.42], [3.55, 6.1, 21.42], [2.1, 7.69, 21.47], [3.75, 11.7, 21.64], [5.77, 12.29, 22.05], [2.54, 4.27, 22.18], [3.96, 15.75, 22.53], [0.52, 4.81, 22.65], [0.88, 6.93, 23.13], [4.56, 8.93, 23.38], [2.64, 0.62, 23.59], [3.82, 5.46, 23.6], [1.82, 13.54, 23.81], [5.5, 15.54, 24.06], [5.94, 1.27, 24.54], [2.42, 6.72, 24.66], [3.92, 1.82, 25.01], [0.61, 10.18, 25.14], [2.63, 10.78, 25.55], [4.27, 14.78, 25.71], [2.83, 16.37, 25.77], [1.33, 3.84, 25.77], [5.88, 11.88, 25.93], [5.45, 6.05, 26.48], [0.74, 13.28, 26.81], [6.16, 9.98, 27.19], [2.3, 11.86, 27.43], [3.14, 8.11, 27.56], [6.5, 0.04, 27.51], [4.17, 4.66, 27.62], [0.34, 6.46, 28.03], [5.69, 3.19, 28.21], [1.12, 10.49, 28.67], [0.58, 4.49, 29.18], [5.14, 12.7, 29.18], [3.58, 16.2, 29.24], [2.27, 1.48, 29.16], [3.83, 5.69, 29.54], [5.86, 6.23, 30.02], [2.51, 14.46, 30.18], [0.48, 15.03, 30.54], [0.87, 0.8, 30.75], [4.73, 3.14, 31.34], [3.81, 15.75, 31.43], [2.55, 0.96, 32.11], [3.71, 3.07, 44.49], [3.19, 4.97, 43.76], [2.44, 3.7, 42.12], [1.94, 5.6, 41.26], [3.71, 3.08, 39.65], [3.2, 4.97, 38.81], [2.39, 3.59, 37.14], [2.03, 5.61, 36.38], [3.72, 3.09, 34.84], [3.29, 4.97, 34.01], [5.2, 5.59, 44.49], [4.69, 7.49, 43.76], [3.93, 6.22, 42.12], [3.44, 8.12, 41.26], [5.21, 5.6, 39.65], [4.7, 7.49, 38.81], [3.94, 6.21, 37.2], [3.41, 8.09, 36.37], [5.26, 5.64, 34.71], [4.72, 7.51, 33.99], [6.23, 1.81, 44.49], [5.71, 3.7, 43.76], [4.96, 2.44, 42.12], [4.46, 4.34, 41.26], [6.23, 1.82, 39.65], [5.72, 3.71, 38.81], [5.03, 2.55, 37.17], [4.69, 4.49, 36.39], [6.23, 1.84, 34.75], [5.74, 3.73, 33.98], [1.19, 4.33, 44.49], [0.67, 6.23, 43.76], [6.46, 4.96, 42.12], [5.96, 6.86, 41.26], [1.19, 4.34, 39.65], [0.68, 6.23, 38.81], [6.56, 5.03, 37.15], [6.03, 6.92, 36.36], [1.23, 4.36, 34.74], [0.73, 6.25, 33.99], [2.68, 6.85, 44.49], [2.17, 8.75, 43.76], [1.41, 7.48, 42.12], [0.92, 9.38, 41.26], [2.69, 6.86, 39.65], [2.18, 8.75, 38.81], [1.47, 7.52, 37.15], [0.91, 9.39, 36.37], [2.71, 6.87, 34.72], [2.19, 8.76, 33.99], [4.18, 9.38, 44.49], [3.67, 11.27, 43.76], [2.91, 10.0, 42.12], [2.41, 11.9, 41.26], [4.18, 9.38, 39.65], [3.67, 11.27, 38.81], [2.93, 10.02, 37.15], [2.43, 11.91, 36.38], [4.18, 9.39, 34.72], [3.67, 11.27, 33.99], [5.68, 11.9, 44.49], [5.16, 13.79, 43.76], [4.41, 12.52, 42.12], [3.91, 14.42, 41.26], [5.68, 11.9, 39.65], [5.17, 13.79, 38.81], [4.4, 12.55, 37.13], [3.98, 14.51, 36.35], [5.67, 11.91, 34.74], [5.15, 13.79, 34.0], [0.16, 8.11, 44.49], [6.19, 10.01, 43.76], [5.43, 8.74, 42.12], [4.93, 10.64, 41.26], [0.17, 8.12, 39.65], [6.19, 10.01, 38.81], [5.43, 8.74, 37.17], [4.89, 10.62, 36.38], [0.19, 8.13, 34.71], [6.19, 10.02, 34.0], [1.66, 10.64, 44.49], [1.15, 12.53, 43.76], [0.39, 11.26, 42.12], [6.43, 13.16, 41.26], [1.66, 10.64, 39.65], [1.15, 12.53, 38.81], [0.39, 11.26, 37.18], [6.42, 13.14, 36.38], [1.66, 10.63, 34.73], [1.13, 12.51, 34.01], [3.16, 13.16, 44.49], [2.64, 15.05, 43.76], [1.89, 13.78, 42.12], [1.39, 15.68, 41.26], [3.16, 13.16, 39.65], [2.65, 15.05, 38.81], [1.9, 13.78, 37.2], [1.27, 15.58, 36.4], [3.16, 13.14, 34.73], [2.55, 14.96, 34.02], [4.65, 15.68, 44.49], [4.22, 1.18, 43.76], [3.38, 16.31, 42.12], [2.96, 1.82, 41.26], [4.66, 15.68, 39.65], [4.22, 1.19, 38.81], [3.4, 16.33, 37.18], [2.71, 1.64, 36.3], [4.67, 15.69, 34.71], [4.28, 1.28, 34.03], [0.64, 14.42, 44.49], [0.12, 16.31, 43.76], [5.9, 15.05, 42.12], [5.49, 0.56, 41.26], [0.64, 14.42, 39.65], [0.13, 16.31, 38.81], [5.88, 15.04, 37.16], [5.42, 0.56, 36.38], [0.63, 14.41, 34.72], [0.08, 16.3, 34.0], [2.21, 0.55, 44.49], [1.7, 2.44, 43.76], [0.94, 1.18, 42.12], [0.44, 3.08, 41.26], [2.22, 0.56, 39.65], [1.7, 2.45, 38.81], [0.87, 1.12, 37.15], [0.45, 3.08, 36.39], [2.14, 0.53, 34.55], [1.68, 2.53, 34.02]], "largest_force_eV_per_A": 0.068}, "notes_on_the_results": {"warnings": ["Ba₃P₁₄'s bare levels, and so the dipole, are those of its partly filled plane, and may be far from a real surface's. So may the line-up, where the crystals hardly bond."]}, "run_times": ["structure search with the learned potential PET-MAD and D3 (232 atoms): 605 s on 16 vCPUs (AMD EPYC).", "r²SCAN+rVV10 potentials and edges of a bulk crystal in our DFT code (34 atoms): 13 s on 16 vCPUs (AMD EPYC).", "HSE06 band edges of a bulk crystal in our DFT code (34 atoms): 10 s on 60 vCPUs (AMD EPYC).", "r²SCAN+rVV10 relaxation of a slab in our DFT code, 3 runs (102 to 232 atoms): 177 to 2,081 s each on 16 vCPUs (AMD EPYC, Intel Xeon).", "r²SCAN+rVV10 single point of a slab in our DFT code (232 atoms): 228 s on 60 vCPUs (AMD EPYC).", "r²SCAN+rVV10 single point of a slab in our DFT code, 2 runs (102 to 130 atoms): 127 to 153 s each on 16 vCPUs (AMD EPYC)."]}